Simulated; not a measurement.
{"formula": "Ag(AsF6)2", "space_group": "P-1", "property": "orbital make-up of the electronic states", "method": {"name": "r²SCAN+rVV10, with Löwdin's projections of the states", "program": "our DFT code", "known_error": "In our tests on 61 crystals, our DFT code and VASP agreed within 0.05 eV on a centre and 1 point on a share nine times in ten, but another choice of orbitals often changes a share by 10 to 60% of itself, and typically moves a centre by 0.1 eV, or by 0.3 for an early metal's d and 0.7 for a metal's p."}, "notes": ["Our DFT code projects the states on free atoms' orbitals, made orthogonal by Löwdin's method, and our own script averages over energy, so counts and shares are approximate.", "A shell's centre is the mean energy of the middle 80% of its filled states, over all its element's atoms, and its marks are the means around their 10% and 90% points. Its count includes its share of the bonds, so a formally empty shell has one too.", "What a shell has below the lowest energy that is counted, as in the 2s bands of N, O and F, is left out, so its count can be short.", "Energies are from the valence-band top, and states are counted down to −12 eV, or −17 for As 4s. A shell may have gaps between its marks, so its centre is a mean and needn't be a level. Weight in a distant band can pull a mark far out, and the centre too.", "The shares of the highest filled and the lowest empty state are means over any states that are degenerate with them. Those within 0.3 eV can differ, since a flatter band nearby can outweigh that state.", "The rest of the states lies in shells that aren't named, such as most elements' outer s, or in no orbital, as between the atoms. Most metals' empty p shells aren't projected on, so their neighbours' counts and shares take in part of that weight.", "The remaining notes are on the crystal's structure and ground state.", "Without a U, the gap in r²SCAN+rVV10 of a compound with moments on an open d shell can be several times too narrow.", "r²SCAN+rVV10 can choose the wrong magnetic order, or give one to a crystal that really has none."], "caution": "The crystal's structure or ground state is in some doubt; see the notes after the results.", "values": {"filled_shells": {"Ag 4d": {"electrons_per_atom": 9.3, "centre_eV": -1.89, "lower_mark_eV": -4.5, "upper_mark_eV": -0.3}, "As 4s": {"electrons_per_atom": 0.6, "centre_eV": -9.2, "lower_mark_eV": -9.3, "upper_mark_eV": -8.7}, "As 4p": {"electrons_per_atom": 0.9, "centre_eV": -5.36, "lower_mark_eV": -5.9, "upper_mark_eV": -3.4}, "F 2p": {"electrons_per_atom": 5.5, "centre_eV": -2.6, "lower_mark_eV": -5.7, "upper_mark_eV": -1.0}}, "shares_within_0.3_eV_of_the_valence_band_top_percent": {"Ag 4d": 50, "F 2p": 48, "the rest": 2}, "shares_within_0.3_eV_of_the_conduction_band_bottom_percent": {"Ag 4d": 62, "F 2p": 35, "the rest": 2}, "shares_of_the_highest_filled_state_percent": {"Ag 4d": 59, "F 2p": 39, "the rest": 3}, "shares_of_the_lowest_empty_state_percent": {"Ag 4d": 62, "F 2p": 34, "As 4p": 1, "As 4s": 1, "the rest": 3}, "other_spins_edge_below_the_valence_band_top_eV": 0.18, "other_spins_edge_above_the_conduction_band_bottom_eV": 3.82, "top_and_bottom_have_opposite_spins": false}, "structure": {"cell": {"a": 4.98, "b": 5.142, "c": 8.286, "alpha": 75.84, "beta": 88.8, "gamma": 67.5}, "sites": [["Ag", "1a", 0, 0, 0], ["As", "2i", 0.2451, 0.5225, 0.7332], ["F", "2i", 0.1174, 0.271, 0.2671], ["F", "2i", 0.1862, 0.2899, 0.6383], ["F", "2i", 0.2154, 0.2889, 0.9359], ["F", "2i", 0.2946, 0.7476, 0.5606], ["F", "2i", 0.3119, 0.7319, 0.8654], ["F", "2i", 0.3842, 0.688, 0.2285]], "relaxed_in": "r²SCAN+rVV10", "starting_structure": "a guess, made by putting other elements into another crystal's structure, and relaxing or resizing it with learned potentials"}, "ground_state": {"method": "r²SCAN+rVV10", "program": "our DFT code", "energy_above_hull_meV_per_atom": 0, "magnetic_order": "ferromagnetic", "kind_of_order_is_decided_in_this_method": false}, "notes_on_the_results": {"notes": ["The remaining notes are on the crystal's structure and ground state.", "The magnetic order is undecided, since the lowest states are too close to rank with confidence."]}, "run_times": {"this_property": ["Our DFT code, r²SCAN+rVV10 single point with density of states (15 atoms, 108 k-points, 1,008-point k-mesh for the density of states, spin-polarised): 67 s on 16 vCPUs (AMD EPYC)."]}}